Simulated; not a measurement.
{"property": "segregation of a dopant, solute or vacancy to a planar fault", "host": "SiC", "host_structure": "4H", "fault": "double Shockley stacking fault (6,2) on (0 0 0 1)", "guest": "Ga on a site of Si, at a charge of −1", "series": ["Guests on sites of Si at the double Shockley stacking fault (6,2) on (0 0 0 1) in 4H-SiC"], "definition": "A segregation energy is that of the cell with the guest at a site, less that with it at the reference, 13.5 Å from the fault's middle. A negative one means that the fault binds the guest. The fault's numbers are Zhdanov's, counted towards the Si face. The cell has a uniform background of opposite charge, and no free carriers. The record is for this charge alone, which needn't be the stable one. The fault is polar: in r²SCAN an electron's potential energy steps by −0.258 eV across it, as the height rises towards the cation face. So a negative guest lies 0.258 eV higher anywhere below the fault, until free carriers screen the step. Its energies are shifted to count from the crystal on the other side, with the repeated cell's own field taken out. Every method takes r²SCAN's step, so they agree more than they otherwise would. The perfect crystal has two unlike sites, and the reference is the lower, which is hexagonal. Far from the fault the cubic one lies 0.055 eV higher in r²SCAN, and that much of such a site's energy isn't the fault's doing.", "method": "r²SCAN in VASP 6.6.1, with plane waves and PAW, in a fixed periodic cell of 288 sites, in which the faults lie 30 Å apart and the guest 10.7 Å from its images. The learned potential PET-MAD, which knows no charge, relaxed 24 starts, with the guest or its neighbours pushed off each site. r²SCAN relaxed every atom, from each ideal site, shaken and without symmetry. It took the PAW files C, Si and Ga_d, and our own optimiser moved the atoms. Any Bader charges are critic2's, on VASP's grid, and any moments are within the PAW spheres. The plane waves had a cutoff of 500 eV, with Gaussian smearing of 0.01 eV, and energies are taken to zero width. The k-mesh was 2×2×1, shifted off Γ. Each final structure was run with and without spin, unless it had closed shells and a gap of over 0.4 eV, and the lower state kept. HSE06 and PBEsol repeated the main sites as single points on r²SCAN's structures, at 500 and 500 eV. The structures were scaled by 1.001 for PBEsol, which brings the pure host to that functional's own volume. HSE06 began from r²SCAN's spin, at the one k-point (¼, ¼, ¼) and with a coarser grid for the orbitals, and its energies add r²SCAN's change from those to its own mesh and grid. There is no spin–orbit coupling, and no vibration or temperature. Neighbours are listed out to 2.30 Å, or to 1.22 times the nearest one's distance if that is more. The clean fault's and the perfect crystal's values are from smaller cells, with their own meshes and cutoffs. VASP's warning BRMIX is harmless where it comes from starting a charged cell with neutral atoms' densities.", "known_errors": "No segregation energy has been checked against a measurement. Wider or longer cells moved ten guests' energies by 0.003 eV (3%) on average, and at most by 0.019. A search with about three times the starts, and harder shakes, changed one of 32 cases drawn at random by over 0.01 eV: an interstitial H, by 0.08. None of those guests had a lone pair. Any checks and tests that are quoted were made in another program, our DFT code, on like cells. On 33 cases in semiconductors, the two programs' segregation energies differed on average by 0.005 eV (2%) in r²SCAN and 0.004 (2%) in HSE06, and at most by 0.04 of 1.5 eV.", "segregation_energy_on_the_site_nearest_the_fault's_middle_eV": {"r2SCAN": 0.213, "HSE06": 0.215, "PBEsol": 0.214}, "agreement": "The methods agree on the sign. They span 0.002, or 1% of their mean size.", "lowest_site_near_the_fault": {"height_ang": 4.08, "segregation_energy_eV": {"r2SCAN": 0.079, "HSE06": 0.077, "PBEsol": 0.082}}, "sites": [{"height_ang": -0.95, "segregation_energy_eV": {"r2SCAN": 0.213, "HSE06": 0.215, "PBEsol": 0.214}, "r2SCAN": {"without_the_guest": {"stacking": "cubic", "neighbours_ang": "3 C at 1.883, 1 C at 1.888"}, "neighbours_ang": "3 C at 1.993, 1 C at 2.003", "move_off_the_site_ang": 0.0, "bader_charge_e": 1.3, "gap_on_a_mesh_that_misses_the_band_edges_eV": 2.18}}, {"height_ang": 1.57, "segregation_energy_eV": {"r2SCAN": 0.147, "HSE06": 0.148, "PBEsol": 0.149}, "r2SCAN": {"without_the_guest": {"stacking": "cubic", "neighbours_ang": "3 C at 1.883, 1 C at 1.888"}, "neighbours_ang": "3 C at 1.993, 1 C at 2.004", "move_off_the_site_ang": 0.0, "bader_charge_e": 1.3, "gap_on_a_mesh_that_misses_the_band_edges_eV": 2.26}}, {"height_ang": -3.46, "segregation_energy_eV": {"r2SCAN": 0.276}, "r2SCAN": {"without_the_guest": {"stacking": "cubic", "neighbours_ang": "3 C at 1.883, 1 C at 1.888"}, "neighbours_ang": "3 C at 1.994, 1 C at 2.002", "move_off_the_site_ang": 0.0, "bader_charge_e": 1.3, "gap_on_a_mesh_that_misses_the_band_edges_eV": 2.03}}, {"height_ang": 4.08, "segregation_energy_eV": {"r2SCAN": 0.079, "HSE06": 0.077, "PBEsol": 0.082}, "r2SCAN": {"without_the_guest": {"stacking": "cubic", "neighbours_ang": "4 C at 1.884"}, "neighbours_ang": "3 C at 1.993, 1 C at 2.004", "move_off_the_site_ang": 0.0, "bader_charge_e": 1.3, "gap_on_a_mesh_that_misses_the_band_edges_eV": 2.22}}, {"height_ang": -13.53, "role": "the reference", "stands_at_eV": 0.258, "r2SCAN": {"without_the_guest": {"stacking": "hexagonal", "neighbours_ang": "3 C at 1.885, 1 C at 1.892"}, "neighbours_ang": "3 C at 1.995, 1 C at 2.004", "move_off_the_site_ang": 0.0, "bader_charge_e": 1.3, "gap_on_a_mesh_that_misses_the_band_edges_eV": 1.81}}, {"height_ang": 14.15, "segregation_energy_eV": {"r2SCAN": 0.055}, "r2SCAN": {"without_the_guest": {"stacking": "cubic", "neighbours_ang": "4 C at 1.883"}, "neighbours_ang": "4 C at 1.997", "move_off_the_site_ang": 0.01, "bader_charge_e": 1.3, "gap_on_a_mesh_that_misses_the_band_edges_eV": 1.84}}], "clean_fault_r2SCAN": {"energy_mJ_per_m2": -1.0, "expansion_along_the_normal_ang": -0.014, "volume_for_each_site_ang3": 10.31}, "perfect_crystal_r2SCAN": {"space_group": "P6_3mc (186)", "unstrained_cell_to_which_the_indices_refer": {"a_ang": 3.076, "b_ang": 3.076, "c_ang": 10.071, "alpha": 90.0, "beta": 90.0, "gamma": 120.0}, "bulk_modulus_at_fixed_shape_and_sites_GPa": 228, "unstrained_gap_on_its_own_denser_mesh_eV": 2.61}, "structures_r2SCAN": {"about": "The atoms are those nearest the guest, in Å from it, with z along the fault's normal.", "cell_ang": [[9.228, -5.328, 0.0], [0.0, 10.655, 0.0], [-1.538, 0.888, 30.199]], "at_a_height_of_-0.95_ang": ["Ga 0.000 0.000 0.000", "C 1.628 -0.940 -0.664", "C -1.628 -0.940 -0.664", "C 0.000 1.880 -0.664", "C 0.000 0.000 2.003", "Si -1.527 2.674 -0.010", "Si 1.528 2.674 -0.010", "Si 3.080 -0.015 -0.010", "Si -1.552 -2.660 -0.010", "Si 1.552 -2.660 -0.010", "Si -3.080 -0.015 -0.010", "Si 0.000 1.791 -2.506", "Si 1.551 -0.896 -2.506", "Si -1.551 -0.896 -2.506", "Si -1.529 0.882 2.525", "Si 1.530 0.883 2.525", "Si 0.000 -1.767 2.525"], "at_the_reference": ["Ga 0.000 0.000 0.000", "C 0.000 1.880 -0.670", "C -1.628 -0.940 -0.670", "C 1.628 -0.940 -0.670", "C 0.000 0.000 2.004", "Si 1.553 -2.659 -0.013", "Si 1.526 2.675 -0.012", "Si 3.080 -0.016 -0.012", "Si -1.554 -2.659 -0.013", "Si -3.080 -0.016 -0.013", "Si -1.527 2.675 -0.013", "Si 0.000 1.767 2.526", "Si -1.530 -0.884 2.526", "Si 1.530 -0.884 2.526", "Si 1.550 -0.895 -2.512", "Si -1.551 -0.895 -2.512", "Si -0.001 1.791 -2.511"]}, "run_times": ["r²SCAN relaxation of the perfect crystal, in VASP (8 atoms): 614 s on 16 vCPUs (AMD EPYC).", "r²SCAN relaxation of a fault, with single points of it and of the perfect crystal, in VASP, 2 runs (24 to 40 atoms): 540 to 1,242 s each on 32 vCPUs (AMD EPYC).", "a search of a guest's sites and forms on the learned potential PET-MAD (288 atoms): 146 s on 16 vCPUs (AMD EPYC).", "r²SCAN runs of the wide cell without a guest, in VASP, 2 runs (288 atoms): 1,227 to 5,371 s each on 32 vCPUs (AMD EPYC, Intel Xeon).", "r²SCAN relaxation and single point of a guest at one site, in VASP, 6 runs (288 atoms): 6,169 to 9,895 s each on 32 vCPUs (AMD EPYC, Intel Xeon).", "HSE06 single points on r²SCAN's structures, in VASP, 4 runs (288 atoms): 2,199 to 2,919 s each on 32 vCPUs (AMD EPYC, Intel Xeon).", "PBEsol search for the perfect crystal's volume, in VASP (8 atoms): 41 s on 16 vCPUs (AMD EPYC).", "PBEsol single points on r²SCAN's structures, in VASP, 4 runs (288 atoms): 379 to 602 s each on 32 vCPUs (AMD EPYC)."]}